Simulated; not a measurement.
{"property": "wetting of a surface by a metal: the energies of its first pseudomorphic layers", "metal": "Mo", "substrate": "Re(0001)", "series": ["Whole layers on Re(0001), by the metal", "Whole layers of Mo, by the substrate"], "slab": "The slab was cut from the bulk crystal, and its lowest 2 atoms are held. Its cell has 8 atoms.", "method": "Plane-wave PAW DFT, with a dipole correction, a 17×17 k-mesh and 0.15 eV of Gaussian smearing, from which the energies are extrapolated to none. r²SCAN+rVV10 (cutoff 450 eV) chose the structures. PBEsol (420 eV), rev-vdW-DF2 (420 eV) and RPBE (420 eV) relaxed those again wherever they give a value, with no wider search. Each of these has its own lattice constant, with r²SCAN+rVV10's c/a. In the DFT code each final energy had a search for lower electronic states with collinear spins, which doesn't try every magnetic order. There is no spin–orbit, zero-point or thermal term, and no vibrations were calculated. The free atom is in each method's lowest state, which needn't be the real atom's.", "search": "Each layer has one atom in the face's smallest cell. It was relaxed from each deep hollow of the best stack so far. Each method then relaxed the best again from a shifted start with no symmetry, while the other places may be saddles. The buried layer began as the first, with its atom and the substrate's top one swapped. The face's smallest cell allows nothing with a longer period, such as a slightly denser or looser layer, a dislocation, a ripple, or an alloy or antiferromagnetic order within a layer, any of which could lie lower. The clean face is unreconstructed too, which favours wetting where the real one reconstructs.", "definitions": "A layer's energy is the best stack's with it less the best without it, for each atom, over the unstrained bulk metal. If the first is negative, a whole layer is lower than large islands on this bare surface, so the metal wets it in equilibrium. If it's positive, this pseudomorphic layer alone doesn't wet.", "known_errors": "This method missed our own mark against measurements. In r²SCAN+rVV10 the first layer's sign gave the observed growth in 29 of 35 pairs, and wrongly said 'wets' in 1 and 'does not wet' in 5, while guessing that metals alone are wetted gets 29. Most of the latter misses are cobalt's. Real growth needn't be in equilibrium, and no nitride or carbide was among those pairs. On twelve of their own faces, metals' layers, which should be zero, were within 0.04 eV of it (about 1% of their cohesive energies). The smallest cell can hold a layer that isn't stable. Growing a stack layer by layer can miss a lower one. ", "layers'_energies_over_the_bulk_metal_eV": {"layer 1": {"r²SCAN+rVV10": 0.3, "PBEsol": 0.26, "rev-vdW-DF2": 0.26, "RPBE": 0.28}, "layer 2": {"r²SCAN+rVV10": 0.36, "PBEsol": 0.34, "rev-vdW-DF2": 0.32, "RPBE": 0.32}, "layer 3": {"r²SCAN+rVV10": 0.4, "PBEsol": 0.37, "rev-vdW-DF2": 0.36, "RPBE": 0.36}}, "agreement_on_the_sign": {"layer 1": "all 4 methods agree", "layer 2": "all 4 methods agree", "layer 3": "all 4 methods agree"}, "first_layer's_change_of_the_surface_energy_J_per_m2": {"r²SCAN+rVV10": 0.74, "PBEsol": 0.63, "rev-vdW-DF2": 0.64, "RPBE": 0.66}, "first_layer's_binding_against_free_atoms_eV": {"r²SCAN+rVV10": 5.68, "PBEsol": 6.86, "rev-vdW-DF2": 6.5, "RPBE": 5.38}, "first_layer_buried_under_the_substrate's_top_layer_over_lying_on_it_eV": {"r²SCAN+rVV10": 0.29, "PBEsol": 0.29, "rev-vdW-DF2": 0.26, "RPBE": 0.25}, "free_atom's_unpaired_electrons": {"r²SCAN+rVV10": 6.0, "PBEsol": 6.0, "rev-vdW-DF2": 6.0, "RPBE": 6.0}, "bulk_metal_cohesive_energy_eV": {"r²SCAN+rVV10": 5.99, "PBEsol": 7.12, "rev-vdW-DF2": 6.76, "RPBE": 5.65}, "in_r²SCAN+rVV10": {"surface_cell_ang": [[2.752, 0.0], [1.376, 2.383]], "bulk_metal": "bcc, with a = 3.143 Å", "principal_strains_of_the_layers_percent": {"against its own bcc (110)": [7.2, -12.5], "against fcc (111) at the same volume per atom": [-1.7, -1.7]}, "clean_slab": {"work_function_eV": 5.07}, "with 1 layer": {"neighbours_beneath_from_the_first_layer_up": ["3 Re at 2.76 Å"], "top_layer's_other_places_over_this_one_eV": {"3 Re at 2.78 Å, and straight above Re at a depth of 4.45 Å": 0.0}, "bader_charges_from_the_first_layer_up_e": [0.13], "Hirshfeld_moments_from_the_first_layer_up_muB": [0.0], "top_layer's_d_band_centre_within_-10_to_8_eV_of_the_Fermi_level_eV": 0.09, "work_function_eV": 5.15, "atoms_ang": ["Re 0.000 0.000 2.000", "Re 2.752 1.589 4.226", "Re 0.000 0.002 6.490", "Re 2.752 1.591 8.671", "Re 0.000 0.004 10.949", "Re 2.752 1.594 13.126", "Re 0.000 0.006 15.412", "Re 2.752 1.595 17.589", "Mo 5.503 3.185 19.842"]}, "with 2 layers": {"neighbours_beneath_from_the_first_layer_up": ["1 Re at 2.78 Å and 2 Re at 2.81 Å", "1 Mo at 2.55 Å and 1 Mo at 2.81 Å"], "bader_charges_from_the_first_layer_up_e": [0.22, -0.05], "Hirshfeld_moments_from_the_first_layer_up_muB": [0.0, 0.0], "top_layer's_d_band_centre_within_-10_to_8_eV_of_the_Fermi_level_eV": -0.02, "work_function_eV": 5.04, "atoms_ang": ["Re 0.000 0.000 2.000", "Re 2.752 1.589 4.226", "Re 0.003 -0.002 6.491", "Re 2.755 1.588 8.672", "Re 0.003 -0.003 10.950", "Re 2.758 1.586 13.129", "Re -0.002 -0.006 15.413", "Re 2.752 1.586 17.585", "Mo 5.470 3.192 19.890", "Mo 6.319 4.578 22.182"]}, "with 3 layers": {"neighbours_beneath_from_the_first_layer_up": ["1 Re at 2.76 Å, 1 Re at 2.80 Å and 1 Re at 2.84 Å", "1 Mo at 2.70 Å and 1 Mo at 2.80 Å", "1 Mo at 2.55 Å and 1 Mo at 2.80 Å"], "bader_charges_from_the_first_layer_up_e": [0.19, 0.01, -0.03], "Hirshfeld_moments_from_the_first_layer_up_muB": [0.0, 0.0, 0.0], "top_layer's_d_band_centre_within_-10_to_8_eV_of_the_Fermi_level_eV": -0.06, "work_function_eV": 5.01, "atoms_ang": ["Re 0.000 0.000 2.000", "Re 2.752 1.589 4.226", "Re -0.002 -0.002 6.491", "Re 2.747 1.586 8.671", "Re -0.005 -0.005 10.949", "Re 2.748 1.584 13.126", "Re -0.005 -0.008 15.409", "Re 2.730 1.576 17.581", "Mo 5.558 3.158 19.886", "Mo 6.283 4.440 22.268", "Mo 9.848 5.838 24.558"]}, "with the buried layer": {"top_atoms_ang": ["Re 2.749 1.590 13.171", "Re -0.015 0.009 15.353", "Mo 2.892 1.507 17.700", "Re 4.690 2.058 19.933"]}}, "run_times": ["r²SCAN+rVV10 relaxation of a bulk metal in the DFT code, 2 runs (1 to 2 atoms): 9 to 15 s each on 8 vCPUs (AMD EPYC).", "r²SCAN+rVV10 relaxation of a clean slab (8 atoms): 96 s on 16 vCPUs (AMD EPYC).", "r²SCAN+rVV10 relaxation of whole layers, with the search for lower states, in the DFT code, 8 runs (9 to 11 atoms): 110 to 332 s each on 8 vCPUs (AMD EPYC).", "r²SCAN+rVV10 relaxation of whole layers from a shifted start, with no symmetry, in the DFT code, 4 runs (9 to 11 atoms): 38 to 82 s each on 8 vCPUs (AMD EPYC).", "PBEsol relaxation of a bulk metal in the DFT code, 2 runs (1 to 2 atoms): 7 to 9 s each on 8 vCPUs (AMD EPYC).", "PBEsol relaxation of a clean slab (8 atoms): 9 s on 16 vCPUs (AMD EPYC).", "PBEsol relaxation of whole layers, with the search for lower states, in the DFT code, 4 runs (9 to 11 atoms): 56 to 118 s each on 8 vCPUs (AMD EPYC).", "PBEsol relaxation of whole layers from a shifted start, with no symmetry, in the DFT code, 4 runs (9 to 11 atoms): 32 to 85 s each on 8 vCPUs (AMD EPYC, Intel Xeon).", "rev-vdW-DF2 relaxation of a bulk metal in the DFT code, 2 runs (1 to 2 atoms): 7 to 11 s each on 8 vCPUs (AMD EPYC).", "rev-vdW-DF2 relaxation of a clean slab (8 atoms): 9 s on 16 vCPUs (AMD EPYC).", "rev-vdW-DF2 relaxation of whole layers, with the search for lower states, in the DFT code, 4 runs (9 to 11 atoms): 63 to 179 s each on 8 vCPUs (AMD EPYC).", "rev-vdW-DF2 relaxation of whole layers from a shifted start, with no symmetry, in the DFT code, 4 runs (9 to 11 atoms): 38 to 61 s each on 8 vCPUs (AMD EPYC).", "RPBE relaxation of a bulk metal in the DFT code, 2 runs (1 to 2 atoms): 7 to 8 s each on 8 vCPUs (AMD EPYC).", "RPBE relaxation of a clean slab (8 atoms): 6 s on 16 vCPUs (AMD EPYC).", "RPBE relaxation of whole layers, with the search for lower states, in the DFT code, 4 runs (9 to 11 atoms): 69 to 185 s each on 8 vCPUs (AMD EPYC).", "RPBE relaxation of whole layers from a shifted start, with no symmetry, in the DFT code, 4 runs (9 to 11 atoms): 33 to 117 s each on 8 vCPUs (AMD EPYC).", "r²SCAN+rVV10 single point of a clean slab, with the search for lower states, in the DFT code (8 atoms): 92 s on 16 vCPUs (AMD EPYC).", "r²SCAN+rVV10 states of a free atom in the DFT code (1 atoms): 25 s on 8 vCPUs (AMD EPYC).", "PBEsol single point of a clean slab, with the search for lower states, in the DFT code (8 atoms): 35 s on 16 vCPUs (AMD EPYC).", "PBEsol states of a free atom in the DFT code (1 atoms): 10 s on 8 vCPUs (AMD EPYC).", "rev-vdW-DF2 single point of a clean slab, with the search for lower states, in the DFT code (8 atoms): 41 s on 16 vCPUs (AMD EPYC).", "rev-vdW-DF2 states of a free atom in the DFT code (1 atoms): 18 s on 8 vCPUs (AMD EPYC).", "RPBE single point of a clean slab, with the search for lower states, in the DFT code (8 atoms): 48 s on 16 vCPUs (AMD EPYC).", "RPBE states of a free atom in the DFT code (1 atoms): 9 s on 8 vCPUs (AMD EPYC)."]}